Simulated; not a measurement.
{"film": "amorphous In–Ga oxide (In:Ga = 1:1)", "defect": "one Cl in place of an O", "series": "Cl atoms in place of O in amorphous In–Ga oxide (In:Ga = 1:1), from site to site", "method": "Plane-wave PAW DFT in our DFT code, at the one k-point (¼, ¼, ¼) and at the film's own fixed lattice. r²SCAN found the structures, with the middle of a smooth cutoff at 330 eV in the searches and then at 540 eV. HSE06, DD-PBE0 and HISS are single points at those structures, at 510 eV. DD-PBE0 has 1/ε∞ = 0.275 of exact exchange, by the film's calculated ε∞, and HISS is a double range-separated hybrid. An even number of electrons was relaxed without spin, and then tested for a lower magnetic state in r²SCAN, but not in the hybrids. \"HSE06, relaxed\" is no single point, but has each structure converged again in HSE06. At each charge DFT relaxed starting structures about the site. Where a first round of those gave a form of the wanted sort, with an even number of electrons, a learned potential proposed more. The lowest form of that sort was taken, which needn't be the lowest in the cell. Where hops were searched, it then settled, step by step, into any lower minimum that it reaches with its charge kept, either over less than 0.2 eV or, if that minimum is no hop away, by a way no higher than its lowest hop. The film wasn't annealed about it. At +1 it's the ion Cl⁻ at the chosen O's site, or within 2.5 Å of it. At −1, r²SCAN searched for a form that traps two further electrons on metals, of which one lies within 4.2 Å of that site or of the ion. Where there is none, or the level (+1/−1) lies over the conduction edge, it's a shallow donor as far as this search shows, and any such trap is at most metastable. Its starts had the ion at or beside its site, so that form and level are for an ion that has had no time to diffuse away. Parting into a neutral vacancy and a distant ion is often lower, and is estimated apart, where both were calculated. That adds the vacancy's formation energy to that of the added ion that is its cell's lowest in r²SCAN, with no interaction or barrier. Charge 0 wasn't searched, since all three traps of one electron that we tested gave it to the band in a larger cell. A hop moves the defect by over 1.5 Å, or changes which anions are bonded to each other. It keeps its charge all the way, and in r²SCAN has a barrier back of at least 0.15 eV. Ways on which the charge leaves for a band weren't aimed at, and don't count. A move of under 2.5 Å counts only if the ion both loses a metal and gains one. Changing places with an O was hardly searched. A hop may only cross the void that it's in, and leaving that can take several times as much, so the lowest doesn't show how mobile it is. Its hops were aimed at places between the film's atoms. Most leave its own site vacant, though an O may move in. Those by way of a second vacancy, which may be far lower, weren't searched. A hop's barrier is r²SCAN's highest saddle over the start, with no zero-point energy or correction for images. Where it has several, those within 0.1 eV of that one were tested too, and some lower ones, as where its prefactor is large. Its rate adds the waiting time over any of them that lengthens the wait by a quarter or more in some method. An untested one may still be the slowest. A rate is along that one way, and counts no time in any minimum but the start. A hop's end may fall further. A single hop may be undone, so these aren't the activation energies of diffusion. Climbing-image nudged elastic bands (NEBs) ran towards the likeliest neighbouring minima. A saddle was sought at each hump, and any that converged was relaxed down both sides, until saddles, or NEBs with no hump, joined the two ends, or a few rounds had run. The lowest hops found are given, with each sort of end in turn. Rates are from harmonic transition-state theory with quantum modes and no thermal expansion, times Skodje and Truhlar's tunnelling factor for a parabolic barrier. A prefactor is one saddle's rate divided by exp(−barrier/kT), so it includes the zero-point energy, which the barrier leaves out. Every method's rate has r²SCAN's prefactor, in which any other mode within 15 cm⁻¹ of zero counts as 15. The modes are the whole cell's, at the lower cutoff. Structures and charges are r²SCAN's. A way that was still unjoined after a few rounds of NEBs was dropped, unless those put it under every joined hop, in which case more were run. In, Ga and Zn count as bonded to O, F or N within 2.65, 2.35 and 2.5 Å, and to Cl within 0.35 more. Two anions are bonded within 2.1 Å, or 2.3 with Cl. A metal's count of O leaves out an added O₂. Its bond to O is broken or made if it passes that length by 0.15 Å on both sides.", "film's_making": "The film is modelled by 8 cubic, periodic and stoichiometric cells of 180 atoms, with no surface and no hydrogen of their own. A learned potential cooled each from a melt, at 10 K/ps from 1,900 to 700 K, at no pressure. r²SCAN relaxed the cells to zero pressure, though a cube keeps a shear stress of about 1 GPa, and aged them: it put a vacancy (neutral, and +2) or a proton at each O, or a hydride beside each metal atom, relaxed, undid that and relaxed again, and kept any form that was over 0.04 eV lower with no O–O or metal–metal bond. A wider search can still find lower ones. A sputtered or ALD film isn't made so, and its structure may differ.", "known_errors": "At 14 sites of seven such defects in two compositions, r²SCAN's search was repeated with about twice the starts and paths. Two, of F and Cl in an O's place, found lower starts and hadn't ended. Of the others' 14 lowest barriers, eight stayed within 0.05 eV, and six fell, by 3 to 23%, so a lower hop is often missed. Converged again in cells four times as large, in r²SCAN at the lower cutoff, 13 barriers moved by 0.06 eV (root mean square; 4% of their mean), and one of them by about 20%. Another, which moves 26 atoms, didn't converge there. At the same structures, 94 r²SCAN barriers, none of them O₂'s, differed in VASP by 0.05 eV (root mean square; 4% of their mean), and the oxide ion's by 9%. Against the RPA at the same structures, 131 barriers of F, Cl, N₂ and the oxide ion differed by 8% in r²SCAN, 4% in HSE06, 5% in DD-PBE0 and 14% in HISS (root mean squares, over their mean of 1.3 eV). These defects' prefactors weren't tested, and nor was the harmonic approximation.", "lab_check": "We know of no measured barrier or rate that is surely this defect's, so these values are unchecked.", "cell": {"atoms": "In36 Ga36 O108", "side_Å": 13.21, "film's_density_g/cm³": 6.02}, "site": "cell 2, site 133 (InGa2), an O that was chosen at random, apart from its cell's others", "charges": [{"charge": "+1", "start": {"it_is": "a chloride ion", "its_anions": [{"atom": "Cl", "its_metals_(and_how_many_O_each_has)": "In at 2.50 Å (5 O), Ga at 2.50 Å (3 O), Ga at 2.53 Å (4 O), In at 2.82 Å (5 O)", "Bader_charge_e": -0.65}]}, "search": "18 relaxations at neighbouring places, 13 NEBs and 15 saddles, some of which may be the same", "hops": [{"hop": "Cl moves to another place", "its_move_Å": 3.37, "its_metals": {"kept": "Ga", "lost": "In2Ga", "gained": "Ga2"}, "from_its_site_at_the_start_and_the_end_Å": [0.6, 3.0], "an_O_ends_within_1_Å_of_where_it_was": false, "saddles_on_the_way": 5, "film's_change": {"furthest_move": "Cl by 3.37 Å", "move_over_0.5_Å": "1 Cl, 21 O, 4 In and 5 Ga", "bonds_broken": "10 In–O and 7 Ga–O", "bonds_made": "8 In–O and 4 Ga–O"}, "saddle": {"its_unstable_mode_moves_most": "In", "its_anions": [{"atom": "Cl", "its_metals_(and_how_many_O_each_has)": "In at 2.45 Å (3 O), In at 2.49 Å (5 O), Ga at 2.62 Å (4 O), Ga at 2.65 Å (4 O)", "Bader_charge_e": -0.63}], "moving_O's_metals": "Ga at 1.89 Å (5 O), In at 2.10 Å (3 O), In at 2.14 Å (5 O), Ga at 2.20 Å (5 O)", "atoms_within_3.5_Å_of_the_moving_O_xyz": "O 0.00 0.00 0.00; Ga -0.37 0.61 1.75; In 1.05 -1.82 -0.02; In -1.41 -0.59 -1.50; Ga 1.21 1.72 -0.64; O 1.50 0.47 -1.98; O 1.15 2.03 1.23; O -1.43 -0.98 2.02; O -0.26 -2.40 -1.48; O -1.63 1.95 1.66; O -0.22 2.95 -0.81; O 0.93 0.12 3.08; O 3.08 -0.24 1.28; O 1.18 -2.42 1.99; O -2.11 1.27 -2.37", "imaginary_wavenumber_cm⁻¹": 62}, "end": {"it_is": "a chloride ion", "its_anions": [{"atom": "Cl", "its_metals_(and_how_many_O_each_has)": "Ga at 2.29 Å (4 O), Ga at 2.67 Å (4 O), Ga at 2.68 Å (4 O)", "Bader_charge_e": -0.65}]}, "end_over_the_start_eV": {"r²SCAN": -0.12, "HSE06": -0.49, "DD-PBE0": -0.59, "HISS": -1.11, "HSE06, relaxed": -0.4}, "barrier_eV": {"r²SCAN": 1.05, "HSE06": 0.88, "HSE06, relaxed": 0.93}, "barrier's_range_across_methods": {"eV": 0.34, "percent_of_their_mean": 38}, "zero-point_change_eV": 0.07, "other_saddles_that_slow_it": [{"over_r²SCAN's_highest_eV": {"r²SCAN": -0.01, "HSE06": 0.08, "DD-PBE0": 0.1, "HISS": 0.2}, "imaginary_wavenumber_cm⁻¹": 128, "zero-point_change_eV": 0.02, "prefactor_THz": {"100 °C": 1.5, "250 °C": 1.7, "400 °C": 1.8}}], "rates": {"100 °C": {"prefactor_THz": 0.04, "log10_of_the_rate_per_second": {"r²SCAN": -3.6, "HSE06": -1.4, "DD-PBE0": -1.1, "HISS": -0.3, "HSE06, relaxed": -2.0}, "range_in_decades": 3.3}, "250 °C": {"prefactor_THz": 0.054, "log10_of_the_rate_per_second": {"r²SCAN": 0.6, "HSE06": 2.2, "DD-PBE0": 2.4, "HISS": 3.2, "HSE06, relaxed": 1.7}, "range_in_decades": 2.7}, "400 °C": {"prefactor_THz": 0.061, "log10_of_the_rate_per_second": {"r²SCAN": 2.9, "HSE06": 4.2, "DD-PBE0": 4.3, "HISS": 5.1, "HSE06, relaxed": 3.8}, "range_in_decades": 2.2}}, "notes": ["Its rates count the other saddle given too, while the barrier and the prefactor beside them are those of r²SCAN's highest alone. A height over it is from single points at both saddles, as the search left them, with spin tested only at a narrow gap. Relaxed HSE06 takes HSE06's.", "Much of the cell rearranges on the way, so its barrier and prefactor may depend strongly on the cell's size."]}], "barriers_of_the_other_hops_that_were_found,_in_r²SCAN_at_the_lower_cutoff_eV": [1.22, 1.39, 1.53, 2.02, 2.03], "notes": ["r²SCAN's search also met a minimum 0.12 eV under the start, with the defect 3.4 Å away and 31 of the atoms moved by over 0.5 Å. That may be a gain of the film's own."]}], "note_on_the_runs": "A run of rough relaxations has up to four, with the time of all and the steps of the longest.", "run_times": ["rough r²SCAN relaxations of a search, in our DFT code, 5 runs (180 atoms): 933 to 1,638 s each on 4 vCPUs (AMD EPYC, Intel Xeon).", "rough r²SCAN bands, with their saddles and descents, in our DFT code, 13 runs (180 atoms): 572 to 3,904 s each on 4 vCPUs (AMD EPYC, Intel Xeon).", "r²SCAN saddle search and single point, in our DFT code (180 atoms): 865 s on 8 vCPUs (Intel Xeon).", "single points in HSE06, DD-PBE0, HISS, with the search for lower states, in our DFT code, 2 runs (180 atoms): 888 to 923 s each on 16 vCPUs (AMD EPYC).", "HSE06 saddle search and single point, in our DFT code (180 atoms): 1,548 s on 16 vCPUs (Intel Xeon).", "r²SCAN relaxation and single point, in our DFT code (180 atoms): 245 s on 8 vCPUs (AMD EPYC).", "HSE06 relaxation and single point, in our DFT code (180 atoms): 22 s on one H100.", "the whole cell's rough r²SCAN force constants, by finite differences, in our DFT code, 3 runs (180 atoms): 223 to 273 s each on one H100.", "single points in r²SCAN, HSE06, DD-PBE0, HISS, with the search for lower states, in our DFT code, 2 runs (180 atoms): 46 to 51 s each on one H100."]}